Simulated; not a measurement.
{"material": "I-42d CdSnP₂(101) on F-43m GaSb(110)", "family": "junctions of semiconductors and insulators", "design": {"substrate": "GaSb", "film": "CdSnP2", "fit": 1}, "method": "One abrupt interface between two stoichiometric slabs in vacuum, at 0 K, with the film strained to the substrate. Indices are on the axes of each space group's standard setting. Each crystal was relaxed beforehand in r²SCAN+rVV10 in VASP. The learned potential PET-MAD ranked its faces and endings, and with D3 chose the arrangement, and but for magnetic metals and some other magnets set the film's thinning and inner displacements and each slab's far face, which DFT holds as they are. r²SCAN+rVV10 in our DFT code (PAW, 480 eV, dipole correction) relaxed up to 6 Å on each side of the interface, and the same atoms of each slab alone, for up to three pairs of endings. The values are those of the pair with the highest work of separation less the cost of its two cuts, which is the potential's less what the bare slabs gain in DFT. Band edges are those of the unstrained bulk crystals in HSE06, plus any spin–orbit shift from r²SCAN in VASP, lined up by the atoms' potentials in each slab's middle, and followed to the interface along any field there.", "check_against_measurements": {"summary": "The valence offsets were compared with published measurements on 103 pairs, whatever face was measured, and the conduction offsets on 40, many of them derived from measured gaps. They were 0.91 and 0.93 eV off (root mean square). Half of the valence offsets were within 0.38 eV, but 19 missed by over 1 eV, and the worst by 3.9 eV. Sorted afterwards, those with a face that is said to be made neutral by a partly filled plane, or with a warning of a field, did no better than predicting no change, and those with a gap of over 6 eV were about 1.2 eV off. The work and the dipole are unchecked. About a fifth of the library was added after this comparison: most of its magnets, ordered alloys and semimetals, every crystal of over 24 atoms, and those with Pr, Nd or a noble gas.", "properties": {"valence offset": {"bar": "missed, with a mean error in a change of 0.92 eV, against a bar of 0.35 and 1.76 for predicting no change", "least_change_taken_as_resolved": "0.95 eV"}, "conduction offset": {"bar": "missed, with a mean error in a change of 0.70 eV, against a bar of 0.35 and 1.42 for predicting no change", "least_change_taken_as_resolved": "0.95 eV"}}}, "known_limit": "Our DFT code often warns that a k-mesh, which is shifted off Γ, lacks the crystal's symmetry. For 107 bulk crystals with that warning, the HSE06 gaps were within 0.1 eV of VASP's. Its effect on the slabs is untested.", "warnings": ["Nothing tests how far the two crystals would react in time, or whether this interface could be grown. Other faces, endings or oxygen contents can give very different values."], "caution": "Some of these results are doubtful; see the notes after them.", "substrate": {"formula": "GaSb", "space_group": "F-43m", "lattice_lengths_A": [6.11, 6.11, 6.11], "face": "(110)", "cells_in_the_ending": 1, "outer_planes_before_relaxing": "GaSb, GaSb at 2.2 Å", "on_the_relaxed_bare_face": "each element's outermost atom lies at a depth of 0.0 Å for Sb and 0.8 Å for Ga", "hse06_gap_eV": 0.61, "r2scan_rvv10_gap_without_spin_orbit_coupling_eV": 0.49, "spin_orbit_coupling_included": true, "bare_ionisation_energy_eV": 4.57, "bare_electron_affinity_eV": 3.95}, "film": {"formula": "CdSnP2", "space_group": "I-42d", "lattice_lengths_A": [5.911, 5.911, 11.564], "face": "(101)", "cells_in_the_ending": 2, "outer_planes_before_relaxing": "Cd, P at 0.7 Å, Cd at 1.3 Å, P₂ at 2.0 Å", "on_the_relaxed_bare_face": "each element's outermost atom lies at a depth of 0.0 Å for P, 0.5 Å for Cd and 2.1 Å for Sn", "note": "The lattice lengths are the unstrained crystal's, and the bare levels the strained film's.", "hse06_gap_eV": 1.2, "r2scan_rvv10_gap_without_spin_orbit_coupling_eV": 0.82, "spin_orbit_coupling_included": true, "bare_ionisation_energy_eV": 5.45, "bare_electron_affinity_eV": 4.25}, "fit": "2 cells of CdSnP₂(101) on 3 of GaSb(110), with [010] along [001], in 79.2 Å² and 146 atoms; the film is strained by +3.4% and −0.2% in the plane and −1.6% along its normal", "values": {"valence_offset_eV": -0.89, "conduction_offset_eV": -0.3, "work_of_separation_J_per_m2": 0.88, "shortest_distance_across_A": 2.32, "interface_dipole_eV": -0.01, "alignment": "staggered (type II), with the lower conduction edge in CdSnP₂ and the higher valence edge in GaSb"}, "standard_errors": {}, "definitions": {"valence_offset_eV": "The film's valence edge less the substrate's.", "conduction_offset_eV": "The film's conduction edge less the substrate's.", "work_of_separation_J_per_m2": "The energy to part the interface into two relaxed slabs, with the film still strained.", "shortest_distance_across_A": "The shortest distance between an atom of the substrate and one of the film.", "interface_dipole_eV": "How far joining raises the film's levels against the substrate's, from where a common vacuum level puts them."}, "search": ["the learned potential PET-MAD, with D3's dispersion, relaxed 32 placings of 2 pairs of endings, and has a work of separation of 0.89 J/m² for this one", "GaSb ends, before relaxing and in one cell of its face, in GaSb, GaSb at 2.2 Å", "CdSnP₂(101) is made neutral by a partly filled outer plane, and ends, before relaxing and in 2 cells of its face, in Cd, P at 0.7 Å, Cd at 1.3 Å, P₂ at 2.0 Å"], "other_endings": ["in the same DFT with CdSnP₂ ending in P, Cd₂ at 0.7 Å, P₂ at 1.4 Å, Sn₂ at 2.0 Å, which ranks 0.09 J/m² behind: valence offset −0.86 eV, conduction offset −0.27 eV, dipole −0.22 eV and work of separation 0.84 J/m², with a bare ionisation energy of 5.20 eV for CdSnP₂ and P–Ga nearest across (its joined cell's furthest atom, of Cd, moved 0.87 Å; less sure, for a rearranged bare slab)"], "bonding": "shortest distance across 2.32 Å (P–Ga, the film's atom first); contacts within 1.17 times their covalent radii and 0.7 Å of both atoms' shortest: P–Ga 5.1 per nm² at 2.32–2.49 Å, Cd–Ga 1.3 per nm² at 2.68 Å, Cd–Sb 2.5 per nm² at 2.77–3.25 Å, Sn–Sb 1.3 per nm² at 2.96 Å", "structure": {"cell_A": [[0.0, 6.11, 0.0], [-12.961, 0.0, 0.0], [0.0, 0.0, 64.0]], "symbols": "Ga Sb Ga Sb Ga Sb Ga Sb Ga Sb Ga Sb Ga Sb Ga Sb Ga Sb Ga Sb Ga Sb Ga Sb Ga Sb Ga Sb Ga Sb Ga Sb Ga Sb Ga Sb Ga Sb Ga Sb Ga Sb Ga Sb Ga Sb Ga Sb Ga Sb Ga Sb Ga Sb Ga Sb Ga Sb Ga Sb Ga Sb Ga Sb Ga Sb Cd P Cd P P Sn Sn P P Sn Sn P P Cd Cd P P Cd Cd P P Sn Sn P P Sn Sn P P Cd Cd P P Cd Cd P P Sn Sn P P Sn Sn P P Cd Cd P P Cd Cd P P Sn Sn P P Sn Sn P P Cd Cd P P Cd Cd P P Sn Sn P P Sn Sn P P Cd P Cd", "substrate_atoms": 66, "positions_from_the_learned_potential_A": [[-4.33, 0.46, 8.24], [-6.49, 1.74, 7.46], [-6.48, 3.03, 9.8], [-4.32, 4.57, 9.93], [-8.64, 0.01, 12.07], [-6.48, 1.55, 12.04], [-6.48, 3.05, 14.22], [-8.64, 4.58, 14.22], [-8.64, 0.0, 16.38], [-6.48, 1.53, 16.38], [-6.48, 3.05, 18.54], [-8.64, 4.58, 18.54], [-8.64, 0.0, 20.7], [-6.48, 1.53, 20.7], [-6.48, 3.05, 22.86], [-8.64, 4.58, 22.86], [-8.68, 6.08, 25.12], [-6.51, 1.5, 24.99], [-6.47, 3.02, 27.14], [-8.59, 4.62, 27.41], [-8.21, 0.05, 29.64], [-6.07, 1.54, 29.24], [-0.01, 0.46, 8.24], [-2.17, 1.74, 7.46], [-2.16, 3.03, 9.8], [-12.96, 4.57, 9.93], [-4.32, 0.01, 12.07], [-2.16, 1.55, 12.04], [-2.16, 3.05, 14.22], [-4.32, 4.58, 14.22], [-4.32, 0.0, 16.38], [-2.16, 1.53, 16.38], [-2.16, 3.05, 18.54], [-4.32, 4.58, 18.54], [-4.32, 0.0, 20.7], [-2.16, 1.53, 20.7], [-2.16, 3.05, 22.86], [-4.32, 4.58, 22.86], [-4.33, 0.0, 24.98], [-2.12, 1.45, 24.89], [-2.07, 3.01, 26.99], [-4.27, 4.47, 27.01], [-3.88, 0.07, 28.97], [-1.43, 1.1, 28.72], [-8.65, 0.46, 8.24], [-10.81, 1.74, 7.46], [-10.8, 3.03, 9.8], [-8.64, 4.57, 9.93], [-12.96, 0.01, 12.07], [-10.8, 1.55, 12.04], [-10.8, 3.05, 14.22], [0.0, 4.58, 14.22], [0.0, 0.0, 16.38], [-10.8, 1.53, 16.38], [-10.8, 3.05, 18.54], [0.0, 4.58, 18.54], [0.0, 0.0, 20.7], [-10.8, 1.53, 20.7], [-10.8, 3.05, 22.86], [0.0, 4.58, 22.86], [-12.89, 6.1, 25.02], [-10.8, 1.62, 25.17], [-10.81, 3.1, 27.55], [-0.1, 4.75, 27.31], [-12.46, 5.95, 31.07], [-10.49, 1.53, 29.94], [-11.9, 0.33, 56.07], [-10.39, 2.16, 56.54], [-8.67, 0.74, 55.28], [-6.44, 1.97, 55.13], [-0.3, 4.68, 55.04], [-4.73, 0.61, 53.95], [-11.19, 3.31, 54.45], [-9.21, 4.82, 53.8], [-2.58, 1.78, 54.03], [-7.23, 3.4, 53.18], [-0.77, 0.24, 53.15], [-5.22, 4.79, 52.49], [-11.8, 1.79, 52.51], [-3.19, 3.24, 51.92], [-9.81, 0.29, 51.83], [-7.84, 1.88, 51.23], [-1.36, 4.9, 51.19], [-5.91, 0.28, 50.56], [-12.39, 3.33, 50.56], [-3.92, 1.79, 49.88], [-10.4, 4.84, 49.88], [-1.99, 0.28, 49.26], [-8.47, 3.33, 49.26], [-6.5, 4.79, 48.62], [-0.02, 1.73, 48.62], [-4.54, 3.33, 47.97], [-11.02, 0.27, 47.97], [-2.61, 4.85, 47.36], [-9.09, 1.8, 47.36], [-0.63, 3.33, 46.68], [-7.11, 0.27, 46.68], [-5.17, 1.85, 46.03], [-11.66, 4.91, 46.03], [-3.22, 0.28, 45.38], [-9.7, 3.33, 45.38], [-1.24, 1.79, 44.7], [-7.72, 4.84, 44.7], [-12.26, 0.28, 44.08], [-5.78, 3.33, 44.08], [-3.81, 4.79, 43.44], [-10.29, 1.73, 43.44], [-1.86, 3.33, 42.79], [-8.34, 0.27, 42.79], [-12.88, 4.85, 42.18], [-6.4, 1.8, 42.18], [-10.91, 3.33, 41.5], [-4.43, 0.27, 41.5], [-2.49, 1.85, 40.85], [-8.97, 4.91, 40.85], [-0.54, 0.28, 40.2], [-7.02, 3.33, 40.2], [-11.51, 1.79, 39.52], [-5.03, 4.84, 39.52], [-9.58, 0.28, 38.9], [-3.1, 3.33, 38.9], [-1.13, 4.79, 38.26], [-7.61, 1.73, 38.26], [-12.13, 3.33, 37.61], [-5.65, 0.27, 37.61], [-10.2, 4.85, 37.0], [-3.72, 1.8, 37.0], [-8.22, 3.33, 36.32], [-1.74, 0.27, 36.32], [-12.71, 1.81, 35.71], [-6.34, 4.93, 35.62], [-10.76, 0.28, 35.01], [-4.38, 3.35, 35.07], [-8.86, 1.86, 34.23], [-2.34, 4.8, 34.43], [-6.98, 0.26, 33.63], [-0.39, 3.29, 33.8], [-11.43, 4.83, 33.05], [-4.96, 1.7, 33.17], [-9.61, 3.23, 32.2], [-2.98, 0.25, 32.56], [-7.67, 4.83, 31.62], [-0.94, 1.71, 31.85], [-5.56, 3.33, 31.29], [-3.51, 4.73, 30.75], [-1.11, 3.89, 30.31]], "relaxed_positions_A": [[-4.33, 0.46, 8.24], [-6.49, 1.74, 7.46], [-6.48, 3.03, 9.8], [-4.32, 4.57, 9.93], [-8.64, 0.01, 12.07], [-6.48, 1.55, 12.04], [-6.48, 3.05, 14.22], [-8.64, 4.58, 14.22], [-8.64, 0.0, 16.38], [-6.48, 1.53, 16.38], [-6.48, 3.05, 18.54], [-8.64, 4.58, 18.54], [-8.64, 0.0, 20.7], [-6.48, 1.53, 20.7], [-6.48, 3.05, 22.86], [-8.64, 4.58, 22.86], [-8.68, 6.07, 25.12], [-6.51, 1.49, 24.99], [-6.49, 3.02, 27.13], [-8.6, 4.61, 27.41], [-8.21, 0.04, 29.63], [-6.08, 1.54, 29.23], [-0.01, 0.46, 8.24], [-2.17, 1.74, 7.46], [-2.16, 3.03, 9.8], [-12.96, 4.57, 9.93], [-4.32, 0.01, 12.07], [-2.16, 1.55, 12.04], [-2.16, 3.05, 14.22], [-4.32, 4.58, 14.22], [-4.32, 0.0, 16.38], [-2.16, 1.53, 16.38], [-2.16, 3.05, 18.54], [-4.32, 4.58, 18.54], [-4.32, 0.0, 20.7], [-2.16, 1.53, 20.7], [-2.16, 3.05, 22.86], [-4.32, 4.58, 22.86], [-4.31, 0.01, 24.98], [-2.11, 1.47, 24.93], [-2.09, 3.0, 27.07], [-4.28, 4.46, 27.0], [-3.91, 0.05, 28.96], [-1.42, 1.03, 28.75], [-8.65, 0.46, 8.24], [-10.81, 1.74, 7.46], [-10.8, 3.03, 9.8], [-8.64, 4.57, 9.93], [-12.96, 0.01, 12.07], [-10.8, 1.55, 12.04], [-10.8, 3.05, 14.22], [0.0, 4.58, 14.22], [0.0, 0.0, 16.38], [-10.8, 1.53, 16.38], [-10.8, 3.05, 18.54], [0.0, 4.58, 18.54], [0.0, 0.0, 20.7], [-10.8, 1.53, 20.7], [-10.8, 3.05, 22.86], [0.0, 4.58, 22.86], [-12.87, 6.11, 25.01], [-10.78, 1.62, 25.17], [-10.82, 3.1, 27.53], [-0.09, 4.73, 27.26], [-12.42, 5.97, 31.07], [-10.47, 1.54, 29.94], [-11.9, 0.33, 56.06], [-10.39, 2.16, 56.53], [-8.67, 0.74, 55.27], [-6.44, 1.97, 55.12], [-0.31, 4.69, 55.03], [-4.74, 0.61, 53.94], [-11.2, 3.32, 54.45], [-9.22, 4.82, 53.8], [-2.59, 1.78, 54.02], [-7.24, 3.4, 53.18], [-0.78, 0.24, 53.14], [-5.23, 4.79, 52.48], [-11.8, 1.79, 52.5], [-3.19, 3.24, 51.91], [-9.81, 0.3, 51.82], [-7.84, 1.88, 51.23], [-1.37, 4.9, 51.18], [-5.91, 0.28, 50.55], [-12.39, 3.34, 50.55], [-3.93, 1.79, 49.87], [-10.41, 4.84, 49.87], [-1.99, 0.28, 49.25], [-8.47, 3.33, 49.25], [-6.51, 4.79, 48.61], [-0.02, 1.74, 48.61], [-4.55, 3.33, 47.97], [-11.03, 0.28, 47.97], [-2.62, 4.85, 47.35], [-9.1, 1.8, 47.35], [-0.64, 3.33, 46.67], [-7.12, 0.27, 46.67], [-5.18, 1.85, 46.02], [-11.66, 4.91, 46.02], [-3.23, 0.28, 45.37], [-9.71, 3.34, 45.37], [-1.24, 1.79, 44.69], [-7.72, 4.84, 44.69], [-12.27, 0.28, 44.07], [-5.79, 3.33, 44.07], [-3.82, 4.79, 43.43], [-10.3, 1.74, 43.43], [-1.86, 3.33, 42.78], [-8.34, 0.28, 42.78], [-12.89, 4.85, 42.17], [-6.41, 1.8, 42.17], [-10.92, 3.33, 41.49], [-4.43, 0.27, 41.49], [-2.5, 1.85, 40.84], [-8.98, 4.91, 40.84], [-0.54, 0.28, 40.19], [-7.02, 3.34, 40.19], [-11.52, 1.79, 39.51], [-5.04, 4.84, 39.51], [-9.58, 0.28, 38.89], [-3.1, 3.33, 38.89], [-1.13, 4.79, 38.25], [-7.61, 1.74, 38.25], [-12.14, 3.33, 37.6], [-5.66, 0.28, 37.6], [-10.21, 4.85, 36.99], [-3.73, 1.8, 36.99], [-8.23, 3.33, 36.31], [-1.75, 0.27, 36.31], [-12.73, 1.83, 35.69], [-6.35, 4.93, 35.62], [-10.76, 0.29, 34.99], [-4.39, 3.35, 35.05], [-8.87, 1.87, 34.23], [-2.35, 4.81, 34.42], [-7.0, 0.27, 33.62], [-0.42, 3.3, 33.76], [-11.44, 4.82, 33.04], [-4.97, 1.69, 33.17], [-9.62, 3.24, 32.2], [-2.99, 0.24, 32.53], [-7.67, 4.84, 31.62], [-0.97, 1.7, 31.79], [-5.58, 3.33, 31.28], [-3.52, 4.71, 30.74], [-1.07, 3.98, 30.28]], "largest_force_eV_per_A": 0.06}, "notes_on_the_results": {"warnings": ["CdSnP₂'s bare levels, and so the dipole, are those of its partly filled plane, and may be far from a real surface's. So may the line-up, where the crystals hardly bond.", "The joined cell has rearranged, moving an atom of Ga in GaSb by 1.8 Å, and another search could end elsewhere."]}, "run_times": ["structure search with the learned potential PET-MAD and D3 (146 atoms): 316 s on 16 vCPUs (AMD EPYC).", "r²SCAN+rVV10 potentials and edges of a bulk crystal in our DFT code, 2 runs (2 to 8 atoms): 4 to 12 s each on 16 vCPUs (AMD EPYC).", "HSE06 band edges of a bulk crystal in our DFT code, 2 runs (2 to 8 atoms): 8 to 9 s each on 16 vCPUs (AMD EPYC).", "r²SCAN+rVV10 relaxation of a slab in our DFT code, 5 runs (66 to 146 atoms): 81 to 581 s each on 16 vCPUs (AMD EPYC, Intel Xeon).", "r²SCAN+rVV10 single point of a slab in our DFT code, 5 runs (66 to 146 atoms): 51 to 240 s each on 16 vCPUs (AMD EPYC, Intel Xeon)."]}